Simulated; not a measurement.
{"series": "Pairs of Al on a site of Hf with a defect on a site of O in polar orthorhombic HfO2, at the charge -1", "what_changes": "the partner", "about": "These values are gathered from the members' own records, and the series may have further members that aren't given here. A pair of members is compared in the methods that have both. The methods disagree on it if two put it in opposite orders, each by more than any stated margin, and it's otherwise too close to tell if one is within that margin. Signs are counted likewise. A percentage is null where the mean size is within the margin. Agreement between methods doesn't show that they're right.", "quantities": [{"quantity": "the relaxation volume with the Fermi level tied to the valence band's edge, in Å³", "methods_and_checks": ["Plane-wave PAW DFT, from supercells' stresses, with each method on its own lattice. Against measurements, and as a share of their mean size, HSE06 missed the volumes of 12 dopants in Si, Ge, GaAs and diamond by 20% on average, the pressure shifts of 16 levels in Si, Ge, GaAs and InP by 19%, and the traceless dipoles of 6 defects in Si and diamond by 26%, with every clear sign right. Most of those levels' shifts are largely the band's own. No other host was checked, and so no oxide or nitride."], "members": [{"member": "N on a site of O", "HSE06": -0.8, "DD-r²SCAN": -0.9, "r²SCAN": -0.8}, {"member": "a vacancy of O", "HSE06": -6.0, "DD-r²SCAN": -6.1, "r²SCAN": -6.0}], "agreement": {"margin": 0.7, "all methods": {"on_each_member's_sign": {"agree": 2, "disagree": 0}, "on_each_pair's_order": {"agree": 1, "disagree": 0}}, "DD-r²SCAN against HSE06": {"on_each_member's_sign": {"agree": 2, "disagree": 0}, "on_each_pair's_order": {"agree": 1, "disagree": 0}, "mean_difference": -0.1, "mean_absolute_difference_as_percent_of_the_mean_size": 2.9, "mean_absolute_difference_in_changes_between_members_as_percent_of_their_mean_size": 0.0}, "r²SCAN against HSE06": {"on_each_member's_sign": {"agree": 2, "disagree": 0}, "on_each_pair's_order": {"agree": 1, "disagree": 0}, "mean_difference": 0.0, "mean_absolute_difference_as_percent_of_the_mean_size": 0.0, "mean_absolute_difference_in_changes_between_members_as_percent_of_their_mean_size": 0.0}}}]}